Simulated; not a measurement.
{"material": "P6₃/mmc WS₂(0001) on P6₃mc InN(11-20)", "family": "junctions of semiconductors and insulators", "design": {"substrate": "InN", "film": "WS2", "fit": 1}, "method": "One abrupt interface between two stoichiometric slabs in vacuum, at 0 K, with the film strained to the substrate. Indices are on the axes of each space group's standard setting. Each crystal was relaxed beforehand in r²SCAN+rVV10 in VASP. The learned potential PET-MAD ranked its faces and endings, and with D3 chose the arrangement, and but for magnetic metals and some other magnets set the film's thinning and inner displacements and each slab's far face, which DFT holds as they are. r²SCAN+rVV10 in our DFT code (PAW, 480 eV, dipole correction) relaxed up to 6 Å on each side of the interface, and the same atoms of each slab alone, for up to three pairs of endings. The values are those of the pair with the highest work of separation less the cost of its two cuts, which is the potential's less what the bare slabs gain in DFT. Band edges are those of the unstrained bulk crystals in HSE06, plus any spin–orbit shift from r²SCAN in VASP, lined up by the atoms' potentials in each slab's middle, and followed to the interface along any field there.", "check_against_measurements": {"summary": "The valence offsets were compared with published measurements on 103 pairs, whatever face was measured, and the conduction offsets on 40, many of them derived from measured gaps. They were 0.91 and 0.93 eV off (root mean square). Half of the valence offsets were within 0.38 eV, but 19 missed by over 1 eV, and the worst by 3.9 eV. Sorted afterwards, those with a face that is said to be made neutral by a partly filled plane, or with a warning of a field, did no better than predicting no change, and those with a gap of over 6 eV were about 1.2 eV off. The work and the dipole are unchecked. About a fifth of the library was added after this comparison: most of its magnets, ordered alloys and semimetals, every crystal of over 24 atoms, and those with Pr, Nd or a noble gas.", "properties": {"valence offset": {"bar": "missed, with a mean error in a change of 0.92 eV, against a bar of 0.35 and 1.76 for predicting no change", "least_change_taken_as_resolved": "0.95 eV"}, "conduction offset": {"bar": "missed, with a mean error in a change of 0.70 eV, against a bar of 0.35 and 1.42 for predicting no change", "least_change_taken_as_resolved": "0.95 eV"}}}, "warnings": ["Nothing tests how far the two crystals would react in time, or whether this interface could be grown. Other faces, endings or oxygen contents can give very different values."], "caution": "Some of these results are doubtful; see the notes after them.", "substrate": {"formula": "InN", "space_group": "P6_3mc", "lattice_lengths_A": [3.54, 3.54, 5.723], "face": "(11-20)", "cells_in_the_ending": 1, "outer_planes_before_relaxing": "In₂N₂, In₂N₂ at 1.8 Å", "on_the_relaxed_bare_face": "each element's outermost atom lies at a depth of 0.0 Å for N and 0.2 Å for In", "hse06_gap_eV": 0.68, "r2scan_rvv10_gap_without_spin_orbit_coupling_eV": 0.04, "spin_orbit_coupling_included": true, "bare_ionisation_energy_eV": 5.96, "bare_electron_affinity_eV": 5.27}, "film": {"formula": "WS2", "space_group": "P6_3/mmc", "lattice_lengths_A": [3.167, 3.167, 12.419], "face": "(0001)", "cells_in_the_ending": 1, "outer_planes_before_relaxing": "S, W at 1.6 Å", "on_the_relaxed_bare_face": "each element's outermost atom lies at a depth of 0.0 Å for S and 1.6 Å for W", "note": "The lattice lengths are the unstrained crystal's, and the bare levels the strained film's.", "hse06_gap_eV": 1.5, "r2scan_rvv10_gap_without_spin_orbit_coupling_eV": 1.11, "spin_orbit_coupling_included": true, "bare_ionisation_energy_eV": 5.46, "bare_electron_affinity_eV": 3.96}, "fit": "4 cells of WS₂(0001) on 1 of InN(11-20), with [1-100] along [0001], in 35.1 Å² and 100 atoms; the film is strained by +4.3% and −3.2% in the plane and +0.5% along its normal", "values": {"valence_offset_eV": 0.08, "conduction_offset_eV": 0.89, "work_of_separation_J_per_m2": 0.45, "shortest_distance_across_A": 2.96, "interface_dipole_eV": -0.42, "alignment": "between types I and II, as the two valence edges are nearly level"}, "standard_errors": {}, "definitions": {"valence_offset_eV": "The film's valence edge less the substrate's.", "conduction_offset_eV": "The film's conduction edge less the substrate's.", "work_of_separation_J_per_m2": "The energy to part the interface into two relaxed slabs, with the film still strained.", "shortest_distance_across_A": "The shortest distance between an atom of the substrate and one of the film.", "interface_dipole_eV": "How far joining raises the film's levels against the substrate's, from where a common vacuum level puts them."}, "search": ["the learned potential PET-MAD, with D3's dispersion, relaxed 32 placings, and has a work of separation of 0.49 J/m² for this one", "InN ends, before relaxing and in one cell of its face, in In₂N₂, In₂N₂ at 1.8 Å", "WS₂ ends, before relaxing and in one cell of its face, in S, W at 1.6 Å"], "other_endings": [], "bonding": "shortest distance across 2.96 Å (S–In, the film's atom first); contacts within 1.17 times their covalent radii and 0.7 Å of both atoms' shortest: none", "structure": {"cell_A": [[5.723, 0.0, 0.0], [0.0, 6.132, 0.0], [0.0, 0.0, 60.48]], "symbols": "In In N N In In N N In In N N In In N N In In N N In In N N In In N N In In N N In In N N In In N N In In N N In In N N In In N N S W S S W S S W S S W S S W S S W S S W S S W S S W S S W S S W S S W S S W S S W S S W S S W S", "substrate_atoms": 52, "positions_from_the_learned_potential_A": [[5.6, 3.88, 7.65], [2.74, 2.25, 7.65], [3.57, 4.13, 7.4], [0.71, 2.0, 7.4], [0.01, 0.99, 9.15], [2.87, 5.14, 9.15], [3.57, 1.03, 9.19], [0.71, 5.1, 9.2], [0.0, 4.08, 10.99], [2.87, 2.05, 10.99], [3.56, 4.1, 10.95], [0.7, 2.03, 10.95], [0.01, 1.02, 12.73], [2.87, 5.11, 12.73], [3.57, 1.02, 12.73], [0.7, 5.11, 12.73], [0.01, 4.09, 14.5], [2.87, 2.04, 14.5], [3.57, 4.09, 14.5], [0.7, 2.04, 14.5], [0.01, 1.02, 16.27], [2.87, 5.11, 16.27], [3.57, 1.02, 16.27], [0.7, 5.11, 16.27], [0.01, 4.09, 18.04], [2.87, 2.04, 18.04], [3.57, 4.09, 18.04], [0.7, 2.04, 18.04], [0.01, 1.02, 19.81], [2.87, 5.11, 19.81], [3.57, 1.02, 19.81], [0.7, 5.11, 19.81], [0.01, 4.09, 21.58], [2.87, 2.04, 21.58], [3.57, 4.09, 21.58], [0.7, 2.04, 21.58], [0.01, 1.02, 23.35], [2.87, 5.11, 23.35], [3.57, 1.02, 23.35], [0.7, 5.11, 23.35], [0.01, 4.08, 25.11], [2.87, 2.05, 25.11], [3.56, 4.1, 25.12], [0.7, 2.04, 25.12], [0.02, 1.0, 26.92], [2.88, 5.13, 26.92], [3.58, 1.03, 26.89], [0.72, 5.11, 26.89], [5.64, 3.92, 28.49], [2.78, 2.22, 28.49], [3.6, 4.12, 28.62], [0.74, 2.02, 28.62], [3.89, 0.76, 53.08], [4.85, 5.36, 51.52], [3.88, 0.76, 49.97], [4.87, 5.36, 46.9], [3.9, 0.76, 45.34], [4.87, 5.36, 43.78], [3.9, 0.77, 40.66], [4.87, 5.36, 39.1], [3.9, 0.76, 37.54], [0.01, 0.76, 34.54], [4.78, 2.29, 32.97], [0.01, 0.76, 31.41], [3.89, 3.82, 53.08], [4.85, 2.29, 51.52], [3.88, 3.82, 49.97], [4.87, 2.3, 46.9], [3.9, 3.83, 45.34], [4.87, 2.3, 43.78], [3.9, 3.83, 40.66], [4.87, 2.3, 39.1], [3.9, 3.83, 37.54], [0.02, 3.83, 34.53], [4.76, 5.37, 32.98], [0.02, 3.85, 31.43], [1.03, 2.29, 53.08], [1.99, 0.76, 51.52], [1.02, 2.29, 49.97], [2.01, 0.76, 46.9], [1.04, 2.3, 45.34], [2.01, 0.76, 43.78], [1.04, 2.3, 40.66], [2.01, 0.77, 39.1], [1.04, 2.3, 37.54], [2.88, 2.3, 34.53], [1.91, 3.83, 32.97], [2.88, 2.28, 31.43], [1.03, 5.36, 53.08], [1.99, 3.82, 51.52], [1.02, 5.36, 49.97], [2.01, 3.83, 46.9], [1.04, 5.36, 45.34], [2.01, 3.83, 43.78], [1.04, 5.36, 40.66], [2.01, 3.83, 39.1], [1.04, 5.36, 37.54], [2.87, 5.36, 34.54], [1.9, 0.76, 32.98], [2.87, 5.37, 31.41]], "relaxed_positions_A": [[5.6, 3.88, 7.65], [2.74, 2.25, 7.65], [3.57, 4.13, 7.4], [0.71, 2.0, 7.4], [0.01, 0.99, 9.15], [2.87, 5.14, 9.15], [3.57, 1.03, 9.19], [0.71, 5.1, 9.2], [0.0, 4.08, 10.99], [2.87, 2.05, 10.99], [3.56, 4.1, 10.95], [0.7, 2.03, 10.95], [0.01, 1.02, 12.73], [2.87, 5.11, 12.73], [3.57, 1.02, 12.73], [0.7, 5.11, 12.73], [0.01, 4.09, 14.5], [2.87, 2.04, 14.5], [3.57, 4.09, 14.5], [0.7, 2.04, 14.5], [0.01, 1.02, 16.27], [2.87, 5.11, 16.27], [3.57, 1.02, 16.27], [0.7, 5.11, 16.27], [0.01, 4.09, 18.04], [2.87, 2.04, 18.04], [3.57, 4.09, 18.04], [0.7, 2.04, 18.04], [0.01, 1.02, 19.81], [2.87, 5.11, 19.81], [3.57, 1.02, 19.81], [0.7, 5.11, 19.81], [0.01, 4.09, 21.58], [2.87, 2.04, 21.58], [3.57, 4.09, 21.58], [0.7, 2.04, 21.58], [0.01, 1.02, 23.35], [2.87, 5.11, 23.35], [3.57, 1.02, 23.35], [0.7, 5.11, 23.35], [0.01, 4.08, 25.1], [2.87, 2.05, 25.1], [3.56, 4.1, 25.12], [0.7, 2.04, 25.12], [0.02, 1.0, 26.92], [2.88, 5.13, 26.92], [3.58, 1.02, 26.89], [0.72, 5.11, 26.89], [5.63, 3.92, 28.47], [2.77, 2.21, 28.47], [3.58, 4.12, 28.66], [0.72, 2.01, 28.66], [3.93, 0.76, 53.24], [4.9, 5.36, 51.68], [3.93, 0.76, 50.12], [4.91, 5.36, 47.05], [3.95, 0.76, 45.5], [4.91, 5.36, 43.94], [3.95, 0.77, 40.82], [4.91, 5.36, 39.26], [3.95, 0.76, 37.7], [-0.0, 0.77, 34.54], [4.76, 2.29, 32.97], [0.0, 0.76, 31.41], [3.93, 3.82, 53.24], [4.9, 2.29, 51.68], [3.93, 3.82, 50.12], [4.91, 2.3, 47.05], [3.95, 3.83, 45.5], [4.91, 2.3, 43.94], [3.95, 3.83, 40.82], [4.91, 2.3, 39.26], [3.95, 3.83, 37.7], [0.01, 3.83, 34.52], [4.74, 5.38, 32.98], [0.01, 3.85, 31.43], [1.07, 2.29, 53.24], [2.03, 0.76, 51.68], [1.06, 2.29, 50.12], [2.05, 0.76, 47.05], [1.08, 2.3, 45.5], [2.05, 0.76, 43.94], [1.08, 2.3, 40.82], [2.05, 0.77, 39.26], [1.08, 2.3, 37.7], [2.87, 2.3, 34.52], [1.9, 3.84, 32.97], [2.87, 2.28, 31.43], [1.07, 5.36, 53.24], [2.03, 3.82, 51.68], [1.06, 5.36, 50.12], [2.05, 3.83, 47.05], [1.08, 5.36, 45.5], [2.05, 3.83, 43.94], [1.08, 5.36, 40.82], [2.05, 3.83, 39.26], [1.08, 5.36, 37.7], [2.86, 5.36, 34.54], [1.88, 0.76, 32.98], [2.86, 5.38, 31.41]], "largest_force_eV_per_A": 0.018}, "notes_on_the_results": {"warnings": ["r²SCAN all but closes InN's gap, so its edges are less sure.", "The joined cell has rearranged, moving an atom of S in WS₂ by 1.8 Å, and another search could end elsewhere.", "Alone, the slab of WS₂ has rearranged, moving an atom of S by 1.8 Å, much as in the joined cell. Its bare levels are that slab's, and the work is measured against it."]}, "run_times": ["structure search with the learned potential PET-MAD and D3 (100 atoms): 139 s on 16 vCPUs (AMD EPYC).", "r²SCAN+rVV10 potentials and edges of a bulk crystal in our DFT code, 2 runs (4 to 6 atoms): 4 to 7 s each on 16 vCPUs (AMD EPYC).", "HSE06 band edges of a bulk crystal in our DFT code, 2 runs (4 to 6 atoms): 6 to 10 s each on 16 vCPUs (AMD EPYC).", "r²SCAN+rVV10 relaxation of a slab in our DFT code, 3 runs (48 to 100 atoms): 71 to 397 s each on 16 vCPUs (AMD EPYC, Intel Xeon).", "r²SCAN+rVV10 single point of a slab in our DFT code, 3 runs (48 to 100 atoms): 25 to 99 s each on 16 vCPUs (AMD EPYC, Intel Xeon)."]}